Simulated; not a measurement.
{"material": "Pm-3m BaMoO₃(100) on Pnma Ca₂Si(001)", "family": "metals on semiconductors and insulators", "design": {"substrate": "Ca2Si", "film": "BaMoO3", "fit": 1}, "method": "One abrupt interface between two stoichiometric slabs in vacuum, at 0 K, with the film strained to the substrate. Indices are on the axes of each space group's standard setting. Each crystal was relaxed beforehand in r²SCAN+rVV10 in VASP. The learned potential PET-MAD ranked its faces and endings, and with D3 chose the arrangement, and but for magnetic metals and some other magnets set the film's thinning and inner displacements and each slab's far face, which DFT holds as they are. r²SCAN+rVV10 in our DFT code (PAW, 480 eV, dipole correction) relaxed up to 6 Å on each side of the interface, and the same atoms of each slab alone, for up to three pairs of endings. The values are those of the pair with the highest work of separation less the cost of its two cuts, which is the potential's less what the bare slabs gain in DFT. Band edges are those of the unstrained bulk crystals in HSE06, plus any spin–orbit shift from r²SCAN in VASP, lined up by the atoms' potentials in each slab's middle, and followed to the interface along any field there.", "check_against_measurements": {"summary": "The barriers were compared with published measurements on 249 pairs, whatever face was measured and with a pair's two barriers related by its measured gap, and were 0.45 eV off for electrons and 0.53 for holes (root mean square), with the largest misses on wide gaps. Their differences between two substrates under one metal beat predicting none, though for electrons only narrowly without the gaps of over 5 eV, but those between two metals on one substrate didn't: they were 0.44 eV off against 0.38, though 70% of those measured at 0.2 eV or more had the right sign. The works were compared with those of 62 pairs, mostly from liquid drops on ceramics or glass and then raised by 28% (the median by which the solid metals' calculated surface energies exceed their liquids' measured surface tensions), and were 0.76 J/m² too high on average, most of all on nitrides, SiC and diamond, and their differences were worse than predicting none (1.04 against 0.54 J/m²). The dipole is unchecked. Where two metals' barriers were calculated to differ by 0.65 eV or more, the measured difference was typically a third of that, so a ranking of metals is the calculation's, and may not hold in real contacts. The 25 electron barriers that were calculated at 0.6 eV or less, with 1.5 eV or more for holes, were 0.5 eV too low on average. About a fifth of the library was added after this comparison: most of its magnets, ordered alloys and semimetals, every crystal of over 24 atoms, and those with Pr, Nd or a noble gas. Eleven electron barriers with those metals, seven of them Cr's, were then 0.77 eV off, or 0.43 without Cr on BN, which was 2.2 eV too low. Three more were stopped unfinished.", "properties": {"electron barrier": {"bar": "missed, with an error in a change of substrate of 0.63 eV, against a bar of 0.40 and 1.31 for predicting no change", "least_change_taken_as_resolved": "0.65 eV"}, "hole barrier": {"bar": "missed, with an error in a change of substrate of 0.80 eV, against a bar of 0.40 and 1.71 for predicting no change", "least_change_taken_as_resolved": "0.8 eV"}}, "failed": {"a barrier's change between two metals on one substrate": "an error of 0.44 eV, against a bar of 0.40 and 0.38 for predicting no change", "work of separation": "an error in a change of 1.04 J/m², against a bar of 0.45 and 0.54 for predicting no change"}}, "known_limit": "Against measurements of liquid metals on crystals with a gap, this method's works of separation did worse than predicting no change. They are those of ideal, clean faces, and can be many times the measured ones, above all on diamond, SiC and nitrides.", "warnings": ["Nothing tests how far the two crystals would react in time, or whether this interface could be grown. Other faces, endings or oxygen contents can give very different values."], "caution": "Some of these results are doubtful; see the notes after them.", "substrate": {"formula": "Ca2Si", "space_group": "Pnma", "lattice_lengths_A": [7.59, 4.809, 8.998], "face": "(001)", "cells_in_the_ending": 1, "outer_planes_before_relaxing": "Ca, CaSi at 0.8 Å, CaSi at 2.4 Å", "on_the_relaxed_bare_face": "each element's outermost atom lies at a depth of 0.0 Å for Ca and 0.6 Å for Si", "hse06_gap_eV": 0.68, "r2scan_rvv10_gap_without_spin_orbit_coupling_eV": 0.5, "spin_orbit_coupling_included": false, "bare_ionisation_energy_eV": 2.78, "bare_electron_affinity_eV": 2.1}, "film": {"formula": "BaMoO3", "space_group": "Pm-3m", "lattice_lengths_A": [4.03, 4.03, 4.03], "face": "(100)", "cells_in_the_ending": 1, "outer_planes_before_relaxing": "MoO₂, BaO at 2.0 Å", "on_the_relaxed_bare_face": "each element's outermost atom lies at a depth of 0.0 Å for O, 0.1 Å for Mo and 2.0 Å for Ba", "note": "The lattice lengths are the unstrained crystal's, and the bare levels the strained film's.", "bare_work_function_eV": 3.14}, "fit": "7 cells of BaMoO₃(100) on 3 of Ca₂Si(001), with [012] along [1-10], in 109.5 Å² and 195 atoms; the film is strained by +0.8% and −4.5% in the plane and +1.7% along its normal", "values": {"electron_barrier_eV": 0.64, "hole_barrier_eV": 0.04, "work_of_separation_J_per_m2": 2.23, "shortest_distance_across_A": 2.28, "interface_dipole_eV": 0.4}, "standard_errors": {"electron_barrier_eV": 0.2, "hole_barrier_eV": 0.2, "interface_dipole_eV": 0.2}, "definitions": {"electron_barrier_eV": "The substrate's conduction edge less the Fermi level.", "hole_barrier_eV": "The Fermi level less the substrate's valence edge.", "work_of_separation_J_per_m2": "The energy to part the interface into two relaxed slabs, with the film still strained.", "shortest_distance_across_A": "The shortest distance between an atom of the substrate and one of the film.", "interface_dipole_eV": "How far joining raises the film's levels against the substrate's, from where a common vacuum level puts them.", "standard_errors": "Rough allowances for tied endings, a field in a slab, charge in r²SCAN's bands or a semimetal's gap on the k-mesh. They aren't statistical, and leave out the method's own error."}, "search": ["the learned potential PET-MAD, with D3's dispersion, relaxed 32 placings of 2 pairs of endings, and has a work of separation of 2.28 J/m² for this one", "Ca₂Si ends, before relaxing and in one cell of its face, in Ca, CaSi at 0.8 Å, CaSi at 2.4 Å", "BaMoO₃ ends, before relaxing and in one cell of its face, in MoO₂, BaO at 2.0 Å"], "other_endings": ["in the same DFT with BaMoO₃ ending in BaO, MoO₂ at 2.0 Å, which ranks 1.46 J/m² behind: electron barrier 0.58 eV, hole barrier 0.10 eV, dipole −0.93 eV and work of separation 0.76 J/m², with a bare work function of 1.75 eV for BaMoO₃ and O–Ca nearest across (its joined cell's furthest atom, of Ca, moved 0.76 Å; less sure, for charge in r²SCAN's own bands)"], "bonding": "shortest distance across 2.28 Å (O–Ca, the film's atom first); contacts within 1.17 times their covalent radii and 0.7 Å of both atoms' shortest: O–Ca 23.7 per nm² at 2.28–2.72 Å, Mo–Si 3.7 per nm² at 2.49–2.53 Å, Mo–Ca 5.5 per nm² at 2.90–3.04 Å", "structure": {"cell_A": [[4.809, 7.59, 0.0], [-9.618, 7.59, 0.0], [0.0, 0.0, 46.08]], "symbols": "Ca Si Ca Ca Si Ca Ca Si Ca Ca Si Ca Ca Si Ca Ca Si Ca Ca Si Ca Ca Si Ca Ca Si Ca Ca Si Ca Ca Si Ca Ca Si Ca Ca Si Ca Ca Si Ca Ca Si Ca Ca Si Ca Ca Si Ca Ca Si Ca Ca Si Ca Ca Si Ca Ca Si Ca Ca Si Ca Ca Si Ca Ca Si Ca Ca Si Ca Ca Si Ca Ca Si Ca Ca Si Ca Ca Si Ca Ca Si Ca Ba O Mo O O Ba O Mo O O Ba O Mo O O Ba O Mo O O Ba O Mo O O Ba O Mo O O Ba O Mo O O Ba O Mo O O Ba O Mo O O Ba O Mo O O Ba O Mo O O Ba O Mo O O Ba O Mo O O Ba O Mo O O Ba O Mo O O Ba O Mo O O Ba O Mo O O Ba O Mo O O Ba O Mo O O Ba O Mo O O Ba O Mo O O", "substrate_atoms": 90, "positions_from_the_learned_potential_A": [[-1.2, 11.13, 6.67], [-3.61, 9.53, 7.3], [-3.62, 14.17, 7.32], [-1.2, 8.66, 8.79], [-6.02, 5.68, 8.94], [-3.61, 11.27, 9.69], [-8.41, 7.48, 10.96], [-1.2, 9.51, 11.64], [-6.01, 4.97, 11.9], [-3.61, 10.21, 13.25], [-3.61, 13.26, 13.51], [-1.2, 7.74, 14.18], [-1.2, 11.53, 15.46], [-3.61, 9.46, 16.13], [-3.61, 14.01, 16.39], [-1.2, 8.76, 17.75], [-6.01, 5.72, 18.01], [-3.61, 11.24, 18.68], [-8.42, 7.44, 19.96], [-1.2, 9.51, 20.63], [-6.01, 4.97, 20.89], [-3.61, 10.21, 22.25], [-3.61, 13.26, 22.51], [-1.62, 7.69, 23.64], [-0.92, 11.54, 24.52], [-3.63, 9.64, 25.32], [-3.59, 14.18, 25.17], [-1.07, 9.12, 27.39], [-6.23, 5.69, 26.75], [-3.63, 11.82, 27.41], [-6.01, 11.13, 6.67], [1.2, 1.94, 7.3], [1.19, 6.58, 7.32], [-6.01, 8.66, 8.79], [-6.02, 13.27, 8.94], [1.2, 3.68, 9.69], [1.21, 7.48, 10.96], [-6.01, 9.51, 11.64], [-6.01, 12.56, 11.9], [1.2, 2.62, 13.25], [1.2, 5.67, 13.51], [-6.01, 7.74, 14.18], [-6.01, 11.53, 15.46], [-8.42, 9.46, 16.13], [1.2, 6.42, 16.39], [-6.01, 8.76, 17.75], [3.61, 5.72, 18.01], [1.2, 3.65, 18.68], [1.2, 7.44, 19.96], [-6.01, 9.51, 20.63], [-6.01, 12.56, 20.89], [1.2, 2.62, 22.25], [1.2, 5.67, 22.51], [-5.74, 7.67, 23.42], [-6.08, 11.43, 24.23], [0.99, 1.95, 25.13], [1.22, 6.68, 25.08], [-6.68, 10.03, 27.45], [-6.13, 13.04, 26.51], [0.94, 5.66, 27.92], [-1.2, 3.54, 6.67], [1.2, 9.53, 7.3], [-3.62, 6.58, 7.32], [-1.2, 1.07, 8.79], [-1.21, 5.68, 8.94], [-3.61, 3.68, 9.69], [-3.6, 7.48, 10.96], [-1.2, 1.92, 11.64], [-1.2, 4.97, 11.9], [1.2, 10.21, 13.25], [-3.61, 5.67, 13.51], [3.61, 7.74, 14.18], [-1.2, 3.94, 15.46], [1.2, 9.46, 16.13], [-3.61, 6.42, 16.39], [-1.2, 1.17, 17.75], [-1.2, 5.72, 18.01], [-3.61, 3.65, 18.68], [-3.61, 7.44, 19.96], [-1.2, 1.92, 20.63], [-1.2, 4.97, 20.89], [1.2, 10.21, 22.25], [-3.61, 5.67, 22.51], [3.65, 7.85, 23.25], [-1.21, 4.0, 24.38], [1.34, 9.53, 25.23], [-4.08, 7.26, 27.17], [-0.57, 0.5, 27.53], [-1.46, 6.21, 26.4], [-2.6, 3.65, 27.58], [-3.2, 12.3, 39.36], [-7.32, 7.42, 39.41], [-7.32, 7.42, 37.36], [-6.29, 5.79, 37.37], [-4.23, 13.93, 37.4], [-3.2, 12.3, 35.31], [-7.32, 7.42, 35.3], [-7.32, 7.43, 33.28], [-6.29, 5.79, 33.27], [-4.23, 13.92, 33.29], [-3.23, 12.29, 31.22], [-7.41, 7.55, 31.4], [-7.16, 7.07, 28.62], [-6.31, 5.82, 29.8], [-4.13, 13.79, 28.92], [-0.45, 0.37, 39.36], [0.24, 3.08, 39.41], [0.24, 3.08, 37.36], [-8.35, 9.05, 37.37], [-1.48, 2.0, 37.4], [-0.45, 0.37, 35.31], [0.24, 3.09, 35.3], [0.23, 3.07, 33.27], [-8.36, 9.05, 33.35], [-1.48, 2.0, 33.24], [4.38, 7.9, 31.2], [0.26, 3.01, 31.2], [0.29, 2.94, 29.22], [-8.28, 8.86, 28.76], [-1.51, 2.01, 29.07], [-6.63, 10.13, 39.36], [-5.95, 12.84, 39.41], [-5.95, 12.84, 37.36], [-4.92, 11.22, 37.37], [1.95, 4.17, 37.4], [-6.64, 10.13, 35.31], [-5.95, 12.84, 35.3], [-5.96, 12.83, 33.27], [-4.93, 11.2, 33.27], [1.95, 4.16, 33.25], [-6.62, 10.09, 31.21], [-5.93, 12.84, 31.23], [-5.95, 12.85, 29.03], [-5.03, 11.11, 29.09], [1.98, 4.06, 29.16], [-2.51, 3.63, 39.36], [-1.83, 6.34, 39.41], [-1.82, 6.34, 37.36], [-0.79, 4.71, 37.37], [-3.54, 5.25, 37.4], [-2.51, 3.62, 35.31], [-1.82, 6.34, 35.3], [-1.82, 6.35, 33.26], [-0.8, 4.71, 33.24], [-3.54, 5.26, 33.27], [-2.55, 3.69, 31.19], [-1.83, 6.34, 31.2], [-1.77, 6.32, 28.9], [-0.77, 4.6, 29.14], [-3.62, 5.37, 28.88], [0.92, 5.8, 39.36], [1.61, 8.5, 39.41], [1.61, 8.5, 37.36], [2.64, 6.88, 37.37], [-0.11, 7.42, 37.4], [0.92, 5.79, 35.31], [1.61, 8.51, 35.3], [1.61, 8.51, 33.26], [2.64, 6.88, 33.24], [-0.1, 7.43, 33.24], [0.91, 5.8, 31.27], [1.58, 8.57, 31.18], [1.54, 8.59, 29.18], [2.62, 6.95, 29.17], [-0.1, 7.46, 29.1], [-4.57, 6.88, 39.36], [-3.89, 9.59, 39.41], [-3.89, 9.59, 37.36], [-2.85, 7.96, 37.37], [-5.6, 8.51, 37.4], [-4.57, 6.88, 35.31], [-3.88, 9.59, 35.3], [-3.88, 9.59, 33.28], [-2.84, 7.97, 33.26], [-5.6, 8.5, 33.28], [-4.52, 6.88, 31.2], [-3.89, 9.57, 31.17], [-3.9, 9.53, 29.14], [-2.74, 8.01, 28.97], [-5.52, 8.34, 28.8], [-1.14, 9.05, 39.36], [-5.26, 4.17, 39.41], [-5.26, 4.17, 37.36], [0.58, 10.13, 37.37], [-2.17, 10.67, 37.4], [-1.14, 9.05, 35.31], [-5.26, 4.17, 35.3], [-5.26, 4.16, 33.27], [0.59, 10.13, 33.32], [-2.17, 10.68, 33.27], [-1.15, 9.09, 31.17], [-0.37, 11.65, 31.35], [-5.45, 4.46, 28.76], [0.46, 10.28, 28.81], [-2.24, 10.77, 28.98]], "relaxed_positions_A": [[-1.2, 11.13, 6.67], [-3.61, 9.53, 7.3], [-3.62, 14.17, 7.32], [-1.2, 8.66, 8.79], [-6.02, 5.68, 8.94], [-3.61, 11.27, 9.69], [-8.41, 7.48, 10.96], [-1.2, 9.51, 11.64], [-6.01, 4.97, 11.9], [-3.61, 10.21, 13.25], [-3.61, 13.26, 13.51], [-1.2, 7.74, 14.18], [-1.2, 11.53, 15.46], [-3.61, 9.46, 16.13], [-3.61, 14.01, 16.39], [-1.2, 8.76, 17.75], [-6.01, 5.72, 18.01], [-3.61, 11.24, 18.68], [-8.42, 7.44, 19.96], [-1.2, 9.51, 20.63], [-6.01, 4.97, 20.89], [-3.61, 10.21, 22.25], [-3.61, 13.26, 22.51], [-1.58, 7.7, 23.59], [-0.92, 11.6, 24.52], [-3.64, 9.64, 25.32], [-3.59, 14.21, 25.18], [-1.06, 9.15, 27.34], [-6.26, 5.72, 26.78], [-3.64, 11.81, 27.4], [-6.01, 11.13, 6.67], [1.2, 1.94, 7.3], [1.19, 6.58, 7.32], [-6.01, 8.66, 8.79], [-6.02, 13.27, 8.94], [1.2, 3.68, 9.69], [1.21, 7.48, 10.96], [-6.01, 9.51, 11.64], [-6.01, 12.56, 11.9], [1.2, 2.62, 13.25], [1.2, 5.67, 13.51], [-6.01, 7.74, 14.18], [-6.01, 11.53, 15.46], [-8.42, 9.46, 16.13], [1.2, 6.42, 16.39], [-6.01, 8.76, 17.75], [3.61, 5.72, 18.01], [1.2, 3.65, 18.68], [1.2, 7.44, 19.96], [-6.01, 9.51, 20.63], [-6.01, 12.56, 20.89], [1.2, 2.62, 22.25], [1.2, 5.67, 22.51], [-5.72, 7.66, 23.39], [-6.09, 11.45, 24.22], [0.95, 1.97, 25.15], [1.24, 6.7, 25.08], [-6.68, 10.0, 27.43], [-6.11, 13.03, 26.52], [0.94, 5.68, 27.9], [-1.2, 3.54, 6.67], [1.2, 9.53, 7.3], [-3.62, 6.58, 7.32], [-1.2, 1.07, 8.79], [-1.21, 5.68, 8.94], [-3.61, 3.68, 9.69], [-3.6, 7.48, 10.96], [-1.2, 1.92, 11.64], [-1.2, 4.97, 11.9], [1.2, 10.21, 13.25], [-3.61, 5.67, 13.51], [3.61, 7.74, 14.18], [-1.2, 3.94, 15.46], [1.2, 9.46, 16.13], [-3.61, 6.42, 16.39], [-1.2, 1.17, 17.75], [-1.2, 5.72, 18.01], [-3.61, 3.65, 18.68], [-3.61, 7.44, 19.96], [-1.2, 1.92, 20.63], [-1.2, 4.97, 20.89], [1.2, 10.21, 22.25], [-3.61, 5.67, 22.51], [3.64, 7.84, 23.19], [-1.22, 4.02, 24.38], [1.33, 9.56, 25.26], [-4.09, 7.27, 27.18], [-0.57, 0.5, 27.5], [-1.48, 6.25, 26.4], [-2.58, 3.67, 27.57], [-3.2, 12.3, 39.38], [-7.32, 7.42, 39.42], [-7.32, 7.42, 37.38], [-6.29, 5.79, 37.39], [-4.23, 13.92, 37.41], [-3.2, 12.3, 35.32], [-7.32, 7.42, 35.32], [-7.32, 7.42, 33.31], [-6.29, 5.79, 33.3], [-4.24, 13.92, 33.32], [-3.23, 12.29, 31.26], [-7.4, 7.51, 31.43], [-7.19, 7.09, 28.7], [-6.29, 5.81, 29.81], [-4.15, 13.77, 28.99], [-0.45, 0.37, 39.38], [0.24, 3.08, 39.42], [0.24, 3.08, 37.38], [-8.35, 9.04, 37.39], [-1.48, 2.0, 37.41], [-0.45, 0.37, 35.32], [0.24, 3.08, 35.32], [0.23, 3.07, 33.28], [-8.35, 9.04, 33.37], [-1.48, 2.0, 33.26], [4.39, 7.9, 31.2], [0.26, 3.0, 31.24], [0.27, 2.96, 29.21], [-8.28, 8.83, 28.8], [-1.51, 2.01, 29.07], [-6.63, 10.13, 39.38], [-5.94, 12.84, 39.42], [-5.94, 12.84, 37.38], [-4.91, 11.21, 37.39], [1.96, 4.17, 37.41], [-6.63, 10.13, 35.32], [-5.94, 12.84, 35.32], [-5.95, 12.83, 33.29], [-4.93, 11.2, 33.3], [1.95, 4.16, 33.27], [-6.63, 10.07, 31.21], [-5.93, 12.82, 31.3], [-5.96, 12.84, 29.01], [-5.05, 11.11, 29.1], [1.96, 4.06, 29.14], [-2.51, 3.62, 39.38], [-1.82, 6.33, 39.42], [-1.82, 6.33, 37.38], [-0.79, 4.71, 37.39], [-3.54, 5.25, 37.41], [-2.51, 3.62, 35.32], [-1.82, 6.33, 35.32], [-1.81, 6.35, 33.28], [-0.79, 4.71, 33.27], [-3.53, 5.25, 33.31], [-2.54, 3.69, 31.2], [-1.84, 6.36, 31.28], [-1.76, 6.35, 28.87], [-0.79, 4.65, 29.17], [-3.61, 5.39, 28.9], [0.93, 5.79, 39.38], [1.61, 8.5, 39.42], [1.61, 8.5, 37.38], [2.64, 6.88, 37.39], [-0.1, 7.42, 37.41], [0.92, 5.79, 35.32], [1.61, 8.5, 35.32], [1.61, 8.51, 33.28], [2.64, 6.87, 33.27], [-0.1, 7.42, 33.27], [0.91, 5.8, 31.28], [1.58, 8.58, 31.23], [1.56, 8.6, 29.17], [2.63, 6.92, 29.22], [-0.09, 7.47, 29.1], [-4.57, 6.88, 39.38], [-3.88, 9.58, 39.42], [-3.88, 9.59, 37.38], [-2.85, 7.96, 37.39], [-5.6, 8.5, 37.41], [-4.57, 6.87, 35.32], [-3.88, 9.59, 35.32], [-3.88, 9.58, 33.29], [-2.84, 7.97, 33.3], [-5.6, 8.49, 33.31], [-4.52, 6.87, 31.22], [-3.89, 9.58, 31.22], [-3.89, 9.55, 29.19], [-2.73, 8.03, 28.96], [-5.54, 8.34, 28.87], [-1.13, 9.04, 39.38], [-5.26, 4.16, 39.42], [-5.26, 4.16, 37.38], [0.58, 10.13, 37.39], [-2.17, 10.67, 37.41], [-1.14, 9.04, 35.32], [-5.26, 4.17, 35.32], [-5.25, 4.16, 33.31], [0.59, 10.13, 33.36], [-2.16, 10.67, 33.3], [-1.13, 9.1, 31.18], [-0.36, 11.68, 31.39], [-5.44, 4.45, 28.76], [0.46, 10.31, 28.81], [-2.23, 10.8, 29.01]], "largest_force_eV_per_A": 0.075}, "notes_on_the_results": {"warnings": ["The Fermi level has reached r²SCAN's own valence band, whose carriers hold it back, so the barriers are less sure. The edges are read just behind the relaxed atoms.", "The joined cell has rearranged, moving an atom of Ca in Ca₂Si by 2.1 Å, and another search could end elsewhere."]}, "run_times": ["structure search with the learned potential PET-MAD and D3 (195 atoms): 549 s on 16 vCPUs (AMD EPYC).", "r²SCAN+rVV10 potentials and edges of a bulk crystal in our DFT code (12 atoms): 7 s on 16 vCPUs (AMD EPYC).", "HSE06 band edges of a bulk crystal in our DFT code (12 atoms): 19 s on 16 vCPUs (Intel Xeon).", "r²SCAN+rVV10 relaxation of a slab in our DFT code, 3 runs (105 to 195 atoms): 447 to 3,638 s each on 16 vCPUs (AMD EPYC).", "r²SCAN+rVV10 single point of a slab in our DFT code (195 atoms): 898 s on 60 vCPUs (AMD EPYC).", "r²SCAN+rVV10 relaxation of a slab in our DFT code, 2 runs (90 to 195 atoms): 99 to 663 s each on 16 vCPUs (AMD EPYC).", "r²SCAN+rVV10 single point of a slab in our DFT code (90 atoms): 133 s on 16 vCPUs (AMD EPYC).", "r²SCAN+rVV10 single point of a slab in our DFT code, 2 runs (105 atoms): 399 to 577 s each on 16 vCPUs (AMD EPYC, Intel Xeon).", "r²SCAN+rVV10 single point of a slab in our DFT code (195 atoms): 513 s on 60 vCPUs (Intel Xeon)."]}